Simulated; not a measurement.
{"property": "segregation of a dopant, solute or vacancy to a planar fault", "host": "InN", "host_structure": "wurtzite", "fault": "inversion domain boundary of the type IDB* on (1 0 -1 0)", "guest": "interstitial H, at a charge of +1", "series": ["Interstitials at the inversion domain boundary of the type IDB* on (1 0 -1 0) in wurtzite InN"], "definition": "A segregation energy is that of the cell with the guest at a site, less that with it at the reference, 8.2 Å from the fault's middle. A negative one means that the fault binds the guest. The two elements change places across the boundary, and one side is shifted by c/2, so that as built no like atoms bond. The cell has a uniform background of opposite charge, and no free carriers. The record is for this charge alone, which needn't be the stable one.", "method": "r²SCAN, with plane waves and PAW, in a fixed periodic cell of 288 sites, in which the faults lie 18 Å apart and the guest 10.6 Å from its images. The learned potential PET-MAD, which knows no charge, relaxed 38 starts, in the empty spheres and bonds near the fault and far from it. r²SCAN relaxed every atom from 31 starts, among them the potential's lowest forms, shaken and without symmetry. The plane waves faded out smoothly about a cutoff of 510 eV, with Gaussian smearing of 0.01 eV, and energies are taken to zero width. The k-mesh was 2×2×1, shifted off Γ. The DFT code's search for lower electronic states ran on each final structure, and included magnetic ones. HSE06 and PBEsol repeated the main sites as single points on r²SCAN's structures, at 480 and 480 eV. The structures were scaled by 0.998 for PBEsol, which brings the pure host to that functional's own volume. There is no spin–orbit coupling, and no vibration or temperature. Neighbours are listed out to 2.64 Å, or to 1.22 times the nearest one's distance if that is more.", "known_errors": "No segregation energy has been checked against a measurement. Wider or longer cells moved ten guests' energies by 0.003 eV (3%) on average, and at most by 0.019. A search with about three times the starts, and harder shakes, changed one of 32 cases drawn at random by over 0.01 eV: an interstitial H, by 0.08. None of those guests had a lone pair.", "segregation_energy_on_the_lowest_site_found_in_the_fault's_own_layers_eV": {"r2SCAN": -0.461, "HSE06": -0.42, "PBEsol": -0.453}, "agreement": "The methods agree on the sign. They span 0.041, or 9% of their mean size.", "sites": [{"height_ang": -0.65, "segregation_energy_eV": {"r2SCAN": -0.343}, "r2SCAN": {"neighbours_ang": "1 N at 1.029, 1 In at 2.337, 1 In at 2.401, 2 In at 2.423", "bader_charge_e": 0.28, "gap_on_a_mesh_that_misses_the_band_edges_eV": 1.09}}, {"height_ang": -0.9, "segregation_energy_eV": {"r2SCAN": 0.175}, "r2SCAN": {"neighbours_ang": "1 N at 1.034, 1 In at 2.249, 2 In at 2.285", "bader_charge_e": 0.3, "gap_on_a_mesh_that_misses_the_band_edges_eV": 1.08}}, {"height_ang": -1.44, "segregation_energy_eV": {"r2SCAN": -0.461, "HSE06": -0.42, "PBEsol": -0.453}, "r2SCAN": {"neighbours_ang": "1 N at 1.022, 1 In at 2.305, 2 In at 2.489, 1 In at 2.591", "bader_charge_e": 0.27, "gap_on_a_mesh_that_misses_the_band_edges_eV": 1.09}}, {"height_ang": -2.1, "segregation_energy_eV": {"r2SCAN": 0.163}, "r2SCAN": {"neighbours_ang": "1 N at 1.029, 1 In at 2.265, 2 In at 2.271, 1 In at 2.432, 1 N at 2.627, 2 N at 2.634", "bader_charge_e": 0.31, "gap_on_a_mesh_that_misses_the_band_edges_eV": 1.08}}, {"height_ang": -2.2, "segregation_energy_eV": {"r2SCAN": 0.089}, "r2SCAN": {"neighbours_ang": "1 N at 1.015, 1 In at 2.133, 1 In at 2.543, 2 In at 2.614", "bader_charge_e": 0.24, "gap_on_a_mesh_that_misses_the_band_edges_eV": 1.09}}, {"height_ang": -2.76, "segregation_energy_eV": {"r2SCAN": 0.182}, "r2SCAN": {"neighbours_ang": "1 N at 1.030, 1 In at 2.202, 1 In at 2.233, 1 In at 2.379, 1 N at 2.598", "bader_charge_e": 0.31, "gap_on_a_mesh_that_misses_the_band_edges_eV": 1.08}}, {"height_ang": -2.76, "segregation_energy_eV": {"r2SCAN": 0.189}, "r2SCAN": {"neighbours_ang": "1 N at 1.016, 1 In at 2.095, 1 In at 2.522, 2 In at 2.610", "bader_charge_e": 0.22, "gap_on_a_mesh_that_misses_the_band_edges_eV": 1.09}}, {"height_ang": -3.46, "segregation_energy_eV": {"r2SCAN": 0.005}, "r2SCAN": {"neighbours_ang": "1 N at 1.016, 1 In at 2.128, 2 In at 2.605, 1 In at 2.611", "bader_charge_e": 0.22, "gap_on_a_mesh_that_misses_the_band_edges_eV": 1.08}}, {"height_ang": -3.47, "segregation_energy_eV": {"r2SCAN": 0.057}, "r2SCAN": {"neighbours_ang": "1 N at 1.032, 1 In at 2.218, 1 In at 2.296, 1 In at 2.322, 1 N at 2.524", "bader_charge_e": 0.32, "gap_on_a_mesh_that_misses_the_band_edges_eV": 1.09}}, {"height_ang": -4.0, "segregation_energy_eV": {"r2SCAN": 0.104}, "r2SCAN": {"neighbours_ang": "1 N at 1.033, 3 In at 2.270, 2 N at 2.627", "bader_charge_e": 0.31, "gap_on_a_mesh_that_misses_the_band_edges_eV": 1.1}}, {"height_ang": -4.08, "segregation_energy_eV": {"r2SCAN": 0.15}, "r2SCAN": {"neighbours_ang": "1 N at 1.020, 1 In at 2.084, 1 In at 2.457, 1 In at 2.503", "bader_charge_e": 0.23, "gap_on_a_mesh_that_misses_the_band_edges_eV": 1.09}}, {"height_ang": -4.11, "segregation_energy_eV": {"r2SCAN": -0.013}, "r2SCAN": {"neighbours_ang": "1 N at 1.017, 1 In at 2.172, 3 In at 2.595", "bader_charge_e": 0.24, "gap_on_a_mesh_that_misses_the_band_edges_eV": 1.09}}, {"height_ang": -5.16, "segregation_energy_eV": {"r2SCAN": 0.192}, "r2SCAN": {"neighbours_ang": "1 N at 1.020, 1 In at 2.085, 2 In at 2.479", "bader_charge_e": 0.23, "gap_on_a_mesh_that_misses_the_band_edges_eV": 1.08}}, {"height_ang": -5.17, "segregation_energy_eV": {"r2SCAN": 0.009}, "r2SCAN": {"neighbours_ang": "1 N at 1.017, 1 In at 2.157, 1 In at 2.590, 2 In at 2.596", "bader_charge_e": 0.24, "gap_on_a_mesh_that_misses_the_band_edges_eV": 1.1}}, {"height_ang": 6.58, "segregation_energy_eV": {"r2SCAN": 0.083}, "r2SCAN": {"neighbours_ang": "1 N at 1.032, 1 In at 2.245, 1 In at 2.282, 1 In at 2.303, 1 N at 2.582", "bader_charge_e": 0.32, "gap_on_a_mesh_that_misses_the_band_edges_eV": 1.1}}, {"height_ang": -7.07, "segregation_energy_eV": {"r2SCAN": 0.095}, "r2SCAN": {"neighbours_ang": "1 N at 1.033, 2 In at 2.266, 1 In at 2.275, 2 N at 2.630", "bader_charge_e": 0.31, "gap_on_a_mesh_that_misses_the_band_edges_eV": 1.12}}, {"height_ang": -7.12, "segregation_energy_eV": {"r2SCAN": 0.145}, "r2SCAN": {"neighbours_ang": "1 N at 1.028, 1 In at 2.221, 2 In at 2.292, 1 In at 2.445, 1 N at 2.573", "bader_charge_e": 0.3, "gap_on_a_mesh_that_misses_the_band_edges_eV": 1.11}}, {"height_ang": -7.2, "segregation_energy_eV": {"r2SCAN": 0.165}, "r2SCAN": {"neighbours_ang": "1 N at 1.019, 1 In at 2.084, 1 In at 2.478, 1 In at 2.493", "bader_charge_e": 0.23, "gap_on_a_mesh_that_misses_the_band_edges_eV": 1.11}}, {"height_ang": -8.23, "role": "the reference", "stands_at_eV": 0.0, "r2SCAN": {"neighbours_ang": "1 N at 1.017, 1 In at 2.162, 3 In at 2.594", "bader_charge_e": 0.24, "gap_on_a_mesh_that_misses_the_band_edges_eV": 1.12}}, {"height_ang": -8.83, "segregation_energy_eV": {"r2SCAN": 0.09}, "r2SCAN": {"neighbours_ang": "1 N at 1.032, 1 In at 2.248, 1 In at 2.284, 1 In at 2.298, 1 N at 2.588", "bader_charge_e": 0.32, "gap_on_a_mesh_that_misses_the_band_edges_eV": 1.11}}], "clean_fault_r2SCAN": {"energy_mJ_per_m2": 209, "expansion_along_the_normal_ang": 0.058, "volume_for_each_site_ang3": 15.64}, "perfect_crystal_r2SCAN": {"space_group": "P6_3mc (186)", "unstrained_cell_to_which_the_indices_refer": {"a_ang": 3.548, "b_ang": 3.548, "c_ang": 5.722, "alpha": 90.0, "beta": 90.0, "gamma": 120.0}, "bulk_modulus_at_fixed_shape_and_sites_GPa": 140, "unstrained_gap_eV": 0.08}, "structures_r2SCAN": {"about": "The atoms are those nearest the guest, in Å from it, with z along the fault's normal.", "cell_ang": [[10.643, 0.0, 0.0], [0.0, 11.444, 0.0], [0.0, 0.0, 36.984]], "at_a_height_of_-1.44_ang": ["H 0.000 0.000 0.000", "N 0.000 -0.966 0.335", "In 0.000 2.243 0.531", "In -1.838 -1.540 -0.668", "In 1.838 -1.540 -0.667", "In 0.000 -0.691 2.497", "N -1.785 2.160 -0.635", "N 1.785 2.160 -0.635", "N 0.000 1.496 2.511", "N -1.774 -0.771 -2.675", "N 1.775 -0.771 -2.675", "In -1.762 1.403 -2.672", "In 1.762 1.403 -2.672", "N 3.539 -0.781 0.364", "N -3.539 -0.781 0.364", "In 3.536 1.432 0.362", "In -3.536 1.432 0.362", "In 0.000 -1.441 -3.723"], "at_the_reference": ["H 0.000 0.000 0.000", "N 0.000 -1.017 0.006", "In 0.000 2.162 0.010", "In 0.000 -1.490 -2.121", "In 1.834 -1.488 1.074", "In -1.834 -1.488 1.074", "N 0.000 2.203 -2.091", "N 1.819 2.205 1.063", "N -1.818 2.205 1.064", "N -3.539 -0.723 0.011", "N 1.768 -0.722 -3.067", "N 3.539 -0.723 0.011", "N -1.768 -0.722 -3.066", "N 1.776 -0.719 3.078", "N -1.776 -0.719 3.078", "In 3.549 1.448 0.006", "In -3.549 1.448 0.006", "In -1.779 1.449 -3.075", "In 1.779 1.449 -3.075", "In 1.774 1.454 3.100", "In -1.774 1.454 3.100"]}, "run_times": ["r²SCAN relaxation of the perfect crystal, in the DFT code (4 atoms): 14 s on 8 vCPUs (AMD EPYC).", "a search of a boundary's structures on the learned potential PET-MAD (48 atoms): 53 s on 16 vCPUs (AMD EPYC).", "r²SCAN relaxation of a fault, with single points of it and of the perfect crystal, in the DFT code (48 atoms): 321 s on 16 vCPUs (AMD EPYC).", "a search of a guest's sites and forms on the learned potential PET-MAD (288 atoms): 432 s on 16 vCPUs (AMD EPYC).", "r²SCAN runs of the wide cell without a guest, in the DFT code, 2 runs (288 atoms): 42 to 540 s each on 16 vCPUs (Intel Xeon).", "r²SCAN relaxation and single point of a guest at one site, in the DFT code, 14 runs (289 atoms): 487 to 2,131 s each on 32 vCPUs (AMD EPYC, Intel Xeon).", "r²SCAN relaxation and single point of a guest at one site, in the DFT code, 17 runs (289 atoms): 1,074 to 3,229 s each on 16 vCPUs (AMD EPYC, Intel Xeon).", "HSE06 single points on r²SCAN's structures, in the DFT code (289 atoms): 94 s on one H100.", "PBEsol search for the perfect crystal's volume, in the DFT code (4 atoms): 5 s on 8 vCPUs (AMD EPYC).", "PBEsol single points on r²SCAN's structures, in the DFT code, 2 runs (289 atoms): 560 to 916 s each on 16 vCPUs (AMD EPYC)."]}